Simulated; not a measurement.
{"formula": "Na3PtH4", "space_group": "Cmcm", "property": "plasma frequency and Fermi velocity", "method": {"name": "r²SCAN", "program": "The DFT code and BoltzTraP2 26.3.1", "known_error": "In our tests on 28 metals, its plasma frequencies missed the measured ones by 13% in the median and were mostly too high, most of all in the magnets Fe and FeSn, at 1.7 and 2.6 times the measured."}, "notes": ["BoltzTraP2 interpolated the bands from 186 irreducible k-points. The sums over the Fermi surface are at 300 K, without spin–orbit coupling. The plasma frequency is Drude's, unscreened. All electrons are taken to have one mean free path λ, which isn't calculated. Correlations that make electrons heavier are left out."], "values": {"plasma_frequency_eV": 3.06, "rms_fermi_velocity_1e5_m_per_s": 7.0, "resistivity_times_mean_free_path_1e-16_ohm_m2": 38.3, "lowest_plasma_frequency_eV": 1.38, "highest_plasma_frequency_eV": 4.82, "resistivity_times_mean_free_path_along_best_axis_1e-16_ohm_m2": 16.8, "resistivity_times_mean_free_path_along_worst_axis_1e-16_ohm_m2": 133}, "structure": {"cell": {"a": 4.85, "b": 9.711, "c": 9.616}, "sites": [["Na", "4c", 0, 0.0229, 0.25], ["Na", "8f", 0, 0.3247, 0.0813], ["Pt", "4c", 0, 0.6985, 0.25], ["H", "8f", 0, 0.183, 0.6264], ["H", "8f", 0, 0.4255, 0.6332]], "relaxed_in": "r²SCAN", "starting_structure": "a guess, made by putting other elements into another crystal's structure, and relaxing or resizing it with learned potentials"}, "ground_state": {"method": "r²SCAN", "program": "dft", "energy_above_hull_meV_per_atom": 5, "magnetic_order": "none"}, "notes_on_the_results": {"notes": ["The plasma frequency is 4.82 eV along a, 1.72 along b and 1.38 along c, with a root mean square of 3.06. On their own k-mesh, these sums have 0.10 states per eV and atom at the Fermi level.", "The resistivity times λ is 16.8 × 10⁻¹⁶ Ω m² along a, 87.4 along b and 133 along c, with a harmonic mean of 38.3."]}, "run_times": {"this_property": ["r²SCAN single point with band energies, 3 runs (16 atoms, 192 k-points): from 6 s (bands at 65 k-points) to 12 s (bands at 320 k-points) on 16 vCPUs, summing to 27 s.", "BoltzTraP2, band interpolation and Boltzmann transport, 2 runs (16 atoms, 3 bands): 3 s (65 irreducible k-points) and 3 s (186 irreducible k-points) on 4 vCPUs (AMD EPYC).", "Together these used 7.6 vCPU-minutes."]}}